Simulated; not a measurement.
{"formula": "BaMg4Zn9", "space_group": "I4/mcm", "property": "Bader charges", "method": {"name": "r²SCAN, with Bader's analysis of the density", "program": "our DFT code", "known_error": "In our tests on over 100 crystals, our DFT code's and VASP's mean charges of an element differed by 0.01 e in the median, and by about 0.3 e at most, in perchlorates, where our DFT code's match a calculation with all the electrons."}, "notes": ["Sites are numbered by element in the order of the structure's list, and are given only where an element's atoms differ by 0.05 e or more.", "A Bader charge is not an oxidation state: in a salt it's usually smaller, and in an alloy it also counts how the atoms share the space.", "Our own script averages the atoms' charges, and gives any maximum of the density on a bond between two like atoms of a non-metal or metalloid to those atoms.", "Electrons between the atoms, as in an electride, count as an atom's unless the density has a maximum there."], "structure": {"cell": {"a": 9.047, "c": 12.546}, "sites": [["Ba", "4a", 0, 0, 0.25], ["Mg", "16l", 0.188, 0.688, 0.126], ["Zn", "4d", 0, 0.5, 0], ["Zn", "16k", 0.0496, 0.2019, 0], ["Zn", "16l", 0.1062, 0.6062, 0.328]], "relaxed_in": "r²SCAN", "starting_structure": "a guess, made by putting other elements into another crystal's structure, and relaxing or resizing it with learned potentials"}, "values": {"mean_charges_e": {"Ba": 1.17, "Mg": 1.51, "Zn": -0.8}, "charges_of_unlike_sites_e": {"Zn1": -0.49, "Zn2": -0.73, "Zn3": -0.95}, "mean_basin_volumes_Å3": {"Ba": 28.0, "Mg": 6.8, "Zn": 22.4}}, "ground_state": {"method": "r²SCAN", "program": "our DFT code", "energy_above_hull_meV_per_atom": 0, "magnetic_order": "none"}, "run_times": {"this_property": ["Our DFT code, r²SCAN single point with Bader charges (28 atoms, 192 k-points): 47 s on 16 vCPUs (Intel Xeon)."]}}